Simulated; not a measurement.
{"property": "how strain changes a point defect's energies", "host": "zinc-blende BAs", "formula": "BAs", "defect": "Si on a site of As paired with a vacancy of B", "symbol": "Si_As–v_B", "method": "Plane-wave PAW DFT, in a supercell of 256 sites with one k-point away from Γ, Gaussian smearing of 0.01 eV and no symmetry, at 0 K and without vibrations, dispersion or spin–orbit coupling. Each charge starts from its own lowest site, structure and spin, which a search of many sites, rebonded shapes and random moves had found in r²SCAN and HSE06, without strain and with an older build. HSE06 relaxed the atoms to 0.005 eV/Å without strain, and to 0.01 at each strain of the series. DD-r²SCAN and r²SCAN each moved the atoms again, without strain. Each method has its own lattice and elastic constants, and its cutoff's middle is 390 eV in HSE06, 450 eV in DD-r²SCAN and 450 eV in r²SCAN. DD-r²SCAN is a dielectric-dependent global hybrid on r²SCAN, whose 10.7% of exact exchange is the inverse of r²SCAN's optical permittivity. G₀W₀ gives only the slope of the host's gap, on r²SCAN's orbitals and lattice and among 6×6×6 k-points. Each relaxed cell was searched for lower electronic states, with an open shell's net spin held. A strained one starts from the unstrained structure and magnetic order, so another form may come lower under strain. Dipoles come from the stress less the perfect supercell's, averaged over the defect's own symmetry. Charged formation energies have Kumagai and Oba's correction, with r²SCAN's static permittivity and its slope in the strain. Their dipoles take the band edge's own slope, in place of the program's estimated offset.", "known_error": "Against measurements, and as a share of their mean size, HSE06 missed the volumes of 12 dopants in Si, Ge, GaAs and diamond by 20% on average, the pressure shifts of 16 levels in Si, Ge, GaAs and InP by 19%, and the traceless dipoles of 6 defects in Si and diamond by 26%, with every clear sign right. Most of those levels' shifts are largely the band's own. No other host was checked, and so no oxide or nitride.", "definitions": "Strain and stress are positive in tension. The conventional cell's a lies along x and its b in the plane of x and y, and tensors are listed as xx, yy, zz, yz, xz and xy. The elastic dipole is minus the formation energy's slope in the strain, with the atoms' chemical potentials fixed. The relaxation volume is that energy's slope in the pressure, where 1 Å³ is 6.24 meV/GPa. It's the crystal's change of volume at a fixed number of sites. An atom's listed neighbours are only its nearest, and may leave out bonds that are over about a tenth longer. So these volumes and the series leave out the new site that a vacancy's atom may take elsewhere, which its formation volume and enthalpy would include. A charged defect's values depend on where its electrons go, and have the Fermi level tied to the valence band's top unless they name the conduction band. Where a strain splits either edge, dipoles and slopes take its mean, while the series takes the highest valence state and the lowest conduction one. Under biaxial strain the crystal is a film on the named plane with a free face, and under uniaxial stress a bar along the named direction with free sides, both by linear elasticity. Slopes are for the printed orientation under each equivalent plane or direction. The series takes at each sign the one that lowers the energy most, as if the defect could turn. Each charge is oriented and turned by itself, so the difference of two charges' printed slopes needn't be a level's.", "notes": [], "host_crystal": {"space_group": "F-43m", "a_b_c_Å": {"HSE06": [4.771, 4.771, 4.771], "DD-r²SCAN": [4.773, 4.773, 4.773], "r²SCAN": [4.785, 4.785, 4.785]}, "volume_per_atom_Å3": {"HSE06": 13.58, "DD-r²SCAN": 13.6, "r²SCAN": 13.69}, "bulk_modulus_GPa": {"HSE06": 146, "DD-r²SCAN": 145, "r²SCAN": 140}, "elastic_constants_in_HSE06_GPa": {"C11": 296, "C12": 71, "C44": 160}, "band_gap_eV": {"HSE06": 1.82, "DD-r²SCAN": 1.87, "r²SCAN": 1.38}, "gap_under_pressure_meV_per_GPa": {"HSE06": -6.7, "DD-r²SCAN": -6.5, "r²SCAN": -7.0, "G₀W₀": -5.5}, "dipole_to_add_per_unit_charge_for_the_conduction_band_in_HSE06_eV": [-1.0, -1.0, -1.0, 0.0, 0.0, 0.0]}, "states": [{"charge": 0, "net_spin_μB": 2, "structure_in_HSE06": {"point_group_within_0.04_Å": "3m", "in_words": "One Si has 3 B at 2.00 Å, and lies 0.20 Å from a site of As, which in the perfect crystal has 4 neighbours at a mean 2.07 Å. A site of B, which in the perfect crystal has 4 neighbours at a mean 2.07 Å, is empty, with 3 As at 2.05 Å and 1 Si at 2.26 Å from its middle. The largest moments, in μB, are 0.34 on As, 0.34 on As and 0.34 on As.", "nearest_atoms_Å": ["Si -0.65 0.65 -0.65", "B 0.68 1.71 -1.71", "B -1.71 1.71 0.68", "B -1.71 -0.68 -1.71", "As -0.55 -1.83 1.83", "As 1.83 0.55 1.83", "As 1.83 -1.83 -0.55"]}, "Bader_charges_and_volumes_in_HSE06": "Si +1.88 e and 10.9 Å³; the perfect host's As -0.20 e and 18.5 Å³; the perfect host's B +0.20 e and 8.7 Å³", "elastic_dipole_eV": {"HSE06": [-1.7, -1.7, -1.7, 1.7, -1.7, 1.7], "DD-r²SCAN": [-1.6, -1.6, -1.6, 1.8, -1.8, 1.8], "r²SCAN": [-1.7, -1.7, -1.7, 1.8, -1.8, 1.8]}, "relaxation_volume_Å3": {"HSE06": -1.9, "DD-r²SCAN": -1.7, "r²SCAN": -1.9}, "slopes_of_the_formation_energy": {"meV_per_%_of_biaxial_strain": {"(0 0 1), (0 1 0), (1 0 0)": {"HSE06": 26, "DD-r²SCAN": 24, "r²SCAN": 26}}, "meV_per_%_of_strain_under_uniaxial_stress": {"[1 1 0], [1 0 -1], [0 1 1]": {"HSE06": -5, "DD-r²SCAN": -6, "r²SCAN": -6}, "[1 -1 0], [0 1 -1], [1 0 1]": {"HSE06": 30, "DD-r²SCAN": 30, "r²SCAN": 31}}}}, {"charge": -1, "net_spin_μB": 1, "structure_in_HSE06": {"point_group_within_0.04_Å": "m", "in_words": "One Si has 3 B at 2.00 to 2.02 Å, and lies on a site of As, which in the perfect crystal has 4 neighbours at a mean 2.07 Å. A site of B, which in the perfect crystal has 4 neighbours at a mean 2.07 Å, is empty, with 3 As at 1.98 to 2.02 Å and 1 Si at 2.17 Å from its middle. The largest moments, in μB, are 0.26 on As and 0.25 on As.", "nearest_atoms_Å": ["Si 0.62 0.62 0.64", "As -1.71 -1.71 0.59", "B -0.65 1.73 1.73", "B 1.73 -0.65 1.73", "B 1.71 1.71 -0.67", "As -1.73 0.57 -1.84", "As 0.57 -1.73 -1.84"]}, "Bader_charges_and_volumes_in_HSE06": "Si +1.87 e and 10.6 Å³", "elastic_dipole_eV": {"HSE06": [-5.7, -5.7, 1.9, -4.5, -4.5, -2.0], "DD-r²SCAN": [-5.5, -5.5, 2.3, -4.5, -4.5, -2.1], "r²SCAN": [-5.4, -5.4, 2.1, -4.3, -4.3, -2.2]}, "relaxation_volume_Å3": {"HSE06": -3.5, "DD-r²SCAN": -3.2, "r²SCAN": -3.3}, "relaxation_volume_with_the_Fermi_level_at_the_conduction_band_Å3": {"HSE06": -2.4, "DD-r²SCAN": -2.2, "r²SCAN": -2.2}, "slopes_of_the_formation_energy": {"meV_per_%_of_biaxial_strain": {"(0 0 1)": {"HSE06": 122, "DD-r²SCAN": 121, "r²SCAN": 118}, "(0 1 0), (1 0 0)": {"HSE06": 11, "DD-r²SCAN": 7, "r²SCAN": 8}}, "meV_per_%_of_strain_under_uniaxial_stress": {"[1 1 0]": {"HSE06": 80, "DD-r²SCAN": 81, "r²SCAN": 80}, "[1 -1 0]": {"HSE06": 40, "DD-r²SCAN": 39, "r²SCAN": 36}, "[1 0 -1], [0 1 -1]": {"HSE06": -41, "DD-r²SCAN": -42, "r²SCAN": -40}, "[0 1 1], [1 0 1]": {"HSE06": 51, "DD-r²SCAN": 49, "r²SCAN": 48}}}}, {"charge": -2, "net_spin_μB": 0, "structure_in_HSE06": {"point_group_within_0.04_Å": "3m", "in_words": "One Si has 3 B at 2.03 Å, and lies on a site of As, which in the perfect crystal has 4 neighbours at a mean 2.07 Å. A site of B, which in the perfect crystal has 4 neighbours at a mean 2.07 Å, is empty, with 3 As at 1.98 Å and 1 Si at 2.03 Å from its middle.", "nearest_atoms_Å": ["Si 0.58 0.58 0.58", "As -1.69 -1.69 0.64", "As 0.64 -1.69 -1.69", "As -1.69 0.64 -1.69", "B 1.74 1.74 -0.62", "B 1.74 -0.62 1.74", "B -0.62 1.74 1.74"]}, "Bader_charges_and_volumes_in_HSE06": "Si +1.86 e and 10.4 Å³", "elastic_dipole_eV": {"HSE06": [-4.1, -4.1, -4.1, -6.5, -6.5, -6.5], "DD-r²SCAN": [-3.9, -3.9, -3.9, -6.5, -6.5, -6.5], "r²SCAN": [-3.8, -3.8, -3.8, -6.2, -6.2, -6.2]}, "relaxation_volume_Å3": {"HSE06": -4.5, "DD-r²SCAN": -4.3, "r²SCAN": -4.3}, "relaxation_volume_with_the_Fermi_level_at_the_conduction_band_Å3": {"HSE06": -2.4, "DD-r²SCAN": -2.2, "r²SCAN": -2.0}, "slopes_of_the_formation_energy": {"meV_per_%_of_biaxial_strain": {"(0 0 1), (0 1 0), (1 0 0)": {"HSE06": 63, "DD-r²SCAN": 59, "r²SCAN": 58}}, "meV_per_%_of_strain_under_uniaxial_stress": {"[1 1 0], [0 1 1], [1 0 1]": {"HSE06": 97, "DD-r²SCAN": 95, "r²SCAN": 92}, "[1 -1 0], [1 0 -1], [0 1 -1]": {"HSE06": -35, "DD-r²SCAN": -37, "r²SCAN": -35}}}}], "levels": [{"transition": "(0/-1)", "above_the_valence_band_eV": {"HSE06": 0.65, "DD-r²SCAN": 0.64, "r²SCAN": 0.4}, "growth_of_its_distance_from_the_valence_band_meV_per_GPa": {"HSE06": -10, "DD-r²SCAN": -9, "r²SCAN": -9}, "growth_of_its_distance_from_the_conduction_band_meV_per_GPa": {"HSE06": 3, "DD-r²SCAN": 3, "r²SCAN": 2}}, {"transition": "(-1/-2)", "above_the_valence_band_eV": {"HSE06": 1.02, "DD-r²SCAN": 1.03, "r²SCAN": 0.79}, "growth_of_its_distance_from_the_valence_band_meV_per_GPa": {"HSE06": -7, "DD-r²SCAN": -6, "r²SCAN": -6}, "growth_of_its_distance_from_the_conduction_band_meV_per_GPa": {"HSE06": 0, "DD-r²SCAN": 0, "r²SCAN": -1}}], "agreement_of_the_methods": "Each of the defect's volumes and slopes has 3 methods. Of the 18 that aren't close to zero, they agree on every sign, and their range is a median 7% of the largest size. They agree on the order of the charges' volumes.", "series_in_HSE06": {"hydrostatic_pressure": {"volume_change_%": [-1.5, 0.0, 1.5], "pressure_GPa": [2.26, 0.0, -2.11], "band_gap_eV": [1.804, 1.819, 1.834], "charge_0": {"change_in_formation_energy_meV": [-32, 0, 19], "mean_distance_from_Si_to_its_3_nearest_B_Å": [1.991, 1.997, 2.003], "mean_distance_from_an_empty_site_of_B_to_its_neighbours_Å": [2.078, 2.105, 2.132]}, "charge_-1": {"change_in_formation_energy_meV": [-54, 0, 40], "mean_distance_from_Si_to_its_3_nearest_B_Å": [2.005, 2.009, 2.014], "mean_distance_from_an_empty_site_of_B_to_its_neighbours_Å": [2.02, 2.047, 2.074]}, "charge_-2": {"change_in_formation_energy_meV": [-70, 0, 54], "mean_distance_from_Si_to_its_3_nearest_B_Å": [2.027, 2.029, 2.032], "mean_distance_from_an_empty_site_of_B_to_its_neighbours_Å": [1.967, 1.995, 2.022]}, "(0/-1)_above_the_valence_band_eV": [0.628, 0.651, 0.672], "(-1/-2)_above_the_valence_band_eV": [1.009, 1.024, 1.038]}, "biaxial_strain_on_(0 0 1)_unless_another_is_named": {"strain_%": [-2.0, -1.0, 0.0, 1.0, 2.0], "stress_GPa": [-7.17, -3.45, 0.0, 3.2, 6.18], "volume_change_per_unit_strain": 1.52, "band_gap_eV": [1.547, 1.685, 1.819, 1.603, 1.396], "rise_of_the_valence_top_beyond_its_mean_slope_meV": [111, 53, 0, 99, 195], "what_spin–orbit_coupling_would_add_to_that_rise_meV": [-2, -1, 0, -33, -47], "charge_0": {"change_in_formation_energy_meV": [-134, -45, 0, 8, -16], "mean_distance_from_Si_to_its_3_nearest_B_Å": [1.987, 1.991, 1.997, 2.004, 2.011], "mean_distance_from_an_empty_site_of_B_to_its_neighbours_Å": [2.048, 2.077, 2.105, 2.132, 2.157]}, "charge_-1": {"plane": ["(0 0 1)", "(0 0 1)", null, "(0 1 0)", "(0 1 0)"], "change_in_formation_energy_meV": [-497, -211, 0, -116, -257], "mean_distance_from_Si_to_its_3_nearest_B_Å": [2.008, 2.009, 2.009, 2.015, 2.021], "mean_distance_from_an_empty_site_of_B_to_its_neighbours_Å": [1.98, 2.013, 2.047, 2.075, 2.101]}, "charge_-2": {"change_in_formation_energy_meV": [-484, -203, 0, -164, -366], "mean_distance_from_Si_to_its_3_nearest_B_Å": [2.025, 2.028, 2.029, 2.033, 2.038], "mean_distance_from_an_empty_site_of_B_to_its_neighbours_Å": [1.938, 1.965, 1.995, 2.021, 2.046]}, "(0/-1)_above_the_valence_band_eV": [0.287, 0.485, 0.651, 0.527, 0.41], "(-1/-2)_above_the_valence_band_eV": [1.037, 1.032, 1.024, 0.976, 0.916]}, "uniaxial_stress_along_[1 1 0]_unless_another_is_named": {"strain_%": [-1.0, 0.0, 1.0], "stress_GPa": [-3.36, 0.0, 3.17], "volume_change_per_unit_strain": 0.75, "band_gap_eV": [1.709, 1.819, 1.705], "rise_of_the_valence_top_beyond_its_mean_slope_meV": [70, 0, 48], "what_spin–orbit_coupling_would_add_to_that_rise_meV": [-26, 0, -14], "charge_0": {"direction": ["[1 -1 0]", null, "[1 1 0]"], "change_in_formation_energy_meV": [-44, 0, -11], "mean_distance_from_Si_to_its_3_nearest_B_Å": [1.999, 1.997, 2.004], "mean_distance_from_an_empty_site_of_B_to_its_neighbours_Å": [2.088, 2.105, 2.116]}, "charge_-1": {"direction": ["[1 1 0]", null, "[1 0 -1]"], "change_in_formation_energy_meV": [-176, 0, -107], "mean_distance_from_Si_to_its_3_nearest_B_Å": [2.016, 2.009, 2.015], "mean_distance_from_an_empty_site_of_B_to_its_neighbours_Å": [2.023, 2.047, 2.06]}, "charge_-2": {"direction": ["[1 1 0]", null, "[1 -1 0]"], "change_in_formation_energy_meV": [-268, 0, -134], "mean_distance_from_Si_to_its_3_nearest_B_Å": [2.034, 2.029, 2.035], "mean_distance_from_an_empty_site_of_B_to_its_neighbours_Å": [1.975, 1.995, 2.004]}, "(0/-1)_above_the_valence_band_eV": [0.518, 0.651, 0.554], "(-1/-2)_above_the_valence_band_eV": [0.932, 1.024, 0.998]}}, "run_times": ["HSE06 relaxation and search for lower states of the perfect supercell, in the DFT code (256 atoms): 41 s on one H200.", "HSE06 relaxation and search for lower states, in the DFT code, 3 runs (255 atoms): 53 to 58 s each on one H100.", "HSE06 relaxations and searches for lower states under strain of the perfect supercell, in the DFT code, 4 runs (256 atoms): 72 to 138 s each on one H200.", "HSE06 relaxations and searches for lower states under strain, in the DFT code, 3 runs (255 atoms): 300 to 396 s each on one H100.", "HSE06 relaxations and searches for lower states under strain of the perfect supercell, in the DFT code, 2 runs (256 atoms): 84 to 144 s each on one H100.", "DD-r²SCAN relaxation and search for lower states of the perfect supercell, in the DFT code (256 atoms): 54 s on one H200.", "DD-r²SCAN relaxation and search for lower states, in the DFT code, 3 runs (255 atoms): 64 to 79 s each on one H100.", "r²SCAN relaxation and search for lower states of the perfect supercell, in the DFT code (256 atoms): 276 s on 16 vCPUs (AMD EPYC).", "r²SCAN relaxation and search for lower states, in the DFT code, 3 runs (255 atoms): 201 to 1,893 s each on 16 vCPUs (AMD EPYC, AMD EPYC 9755, Intel Xeon)."]}